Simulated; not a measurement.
{"material": "P6₃mc CdS(11-20) on R-3m BaSiF₆(10-10)", "family": "junctions of semiconductors and insulators", "design": {"substrate": "BaSiF6", "film": "CdS", "fit": 1}, "method": "One abrupt interface between two stoichiometric slabs in vacuum, at 0 K, with the film strained to the substrate. Indices are on the axes of each space group's standard setting. Each crystal was relaxed beforehand in r²SCAN+rVV10 in VASP. The learned potential PET-MAD ranked its faces and endings, and with D3 chose the arrangement, and but for magnetic metals and some other magnets set the film's thinning and inner displacements and each slab's far face, which DFT holds as they are. r²SCAN+rVV10 in our DFT code (PAW, 480 eV, dipole correction) relaxed up to 6 Å on each side of the interface, and the same atoms of each slab alone, for up to three pairs of endings. The values are those of the pair with the highest work of separation less the cost of its two cuts, which is the potential's less what the bare slabs gain in DFT. Band edges are those of the unstrained bulk crystals in HSE06, plus any spin–orbit shift from r²SCAN in VASP, lined up by the atoms' potentials in each slab's middle, and followed to the interface along any field there.", "check_against_measurements": {"summary": "The valence offsets were compared with published measurements on 103 pairs, whatever face was measured, and the conduction offsets on 40, many of them derived from measured gaps. They were 0.91 and 0.93 eV off (root mean square). Half of the valence offsets were within 0.38 eV, but 19 missed by over 1 eV, and the worst by 3.9 eV. Sorted afterwards, those with a face that is said to be made neutral by a partly filled plane, or with a warning of a field, did no better than predicting no change, and those with a gap of over 6 eV were about 1.2 eV off. The work and the dipole are unchecked. About a fifth of the library was added after this comparison: most of its magnets, ordered alloys and semimetals, every crystal of over 24 atoms, and those with Pr, Nd or a noble gas.", "properties": {"valence offset": {"bar": "missed, with a mean error in a change of 0.92 eV, against a bar of 0.35 and 1.76 for predicting no change", "least_change_taken_as_resolved": "0.95 eV"}, "conduction offset": {"bar": "missed, with a mean error in a change of 0.70 eV, against a bar of 0.35 and 1.42 for predicting no change", "least_change_taken_as_resolved": "0.95 eV"}}}, "warnings": ["Nothing tests how far the two crystals would react in time, or whether this interface could be grown. Other faces, endings or oxygen contents can give very different values."], "substrate": {"formula": "BaSiF6", "space_group": "R-3m", "lattice_lengths_A": [7.131, 7.131, 6.939], "face": "(10-10)", "cells_in_the_ending": 1, "outer_planes_before_relaxing": "F, F₂ at 0.7 Å, BaSi at 1.4 Å, F₃ at 2.1 Å", "on_the_relaxed_bare_face": "each element's outermost atom lies at a depth of 0.0 Å for F, 1.3 Å for Si and 1.4 Å for Ba", "hse06_gap_eV": 10.32, "r2scan_rvv10_gap_without_spin_orbit_coupling_eV": 8.84, "spin_orbit_coupling_included": true, "bare_ionisation_energy_eV": 10.54, "bare_electron_affinity_eV": 0.23}, "film": {"formula": "CdS", "space_group": "P6_3mc", "lattice_lengths_A": [4.149, 4.149, 6.761], "face": "(11-20)", "cells_in_the_ending": 1, "outer_planes_before_relaxing": "Cd₂S₂, Cd₂S₂ at 2.1 Å", "on_the_relaxed_bare_face": "each element's outermost atom lies at a depth of 0.0 Å for S and 0.6 Å for Cd", "note": "The lattice lengths are the unstrained crystal's, and the bare levels the strained film's.", "hse06_gap_eV": 2.19, "r2scan_rvv10_gap_without_spin_orbit_coupling_eV": 1.59, "spin_orbit_coupling_included": true, "bare_ionisation_energy_eV": 6.69, "bare_electron_affinity_eV": 4.49}, "fit": "1 cell of CdS(11-20) on 1 of BaSiF₆(10-10), with [0001] along [0001], in 49.5 Å² and 108 atoms; the film is strained by +2.6% and −0.8% in the plane and −0.9% along its normal", "values": {"valence_offset_eV": 4.3, "conduction_offset_eV": -3.82, "work_of_separation_J_per_m2": 0.39, "shortest_distance_across_A": 2.52, "interface_dipole_eV": 0.44, "alignment": "straddling (type I), with the lower conduction edge in CdS and the higher valence edge in CdS"}, "standard_errors": {}, "definitions": {"valence_offset_eV": "The film's valence edge less the substrate's.", "conduction_offset_eV": "The film's conduction edge less the substrate's.", "work_of_separation_J_per_m2": "The energy to part the interface into two relaxed slabs, with the film still strained.", "shortest_distance_across_A": "The shortest distance between an atom of the substrate and one of the film.", "interface_dipole_eV": "How far joining raises the film's levels against the substrate's, from where a common vacuum level puts them."}, "search": ["the learned potential PET-MAD, with D3's dispersion, relaxed 32 placings, and has a work of separation of 0.40 J/m² for this one", "BaSiF₆ ends, before relaxing and in one cell of its face, in F, F₂ at 0.7 Å, BaSi at 1.4 Å, F₃ at 2.1 Å", "CdS ends, before relaxing and in one cell of its face, in Cd₂S₂, Cd₂S₂ at 2.1 Å"], "other_endings": [], "bonding": "shortest distance across 2.52 Å (Cd–F, the film's atom first); contacts within 1.17 times their covalent radii and 0.7 Å of both atoms' shortest: S–Ba 2.0 per nm² at 3.18 Å", "structure": {"cell_A": [[6.939, 0.0, 0.0], [0.0, 7.131, 0.0], [0.0, 0.0, 50.4]], "symbols": "F F F Ba Si F F F F F F Ba Si F F F F F F Ba Si F F F F F F Ba Si F F F F F F Ba Si F F F F F F Ba Si F F F F F F Ba Si F F F F F F Ba Si F F F F F F Ba Si F F F Cd Cd S S Cd Cd S S Cd Cd S S Cd Cd S S Cd Cd S S Cd Cd S S Cd Cd S S Cd Cd S S Cd Cd S S", "substrate_atoms": 72, "positions_from_the_learned_potential_A": [[4.62, 7.13, 6.61], [6.69, 1.18, 7.27], [6.7, 5.97, 7.27], [2.18, 0.0, 8.09], [5.69, 0.0, 7.91], [4.69, 5.93, 8.64], [4.68, 1.2, 8.63], [0.15, 3.57, 8.74], [6.65, 0.01, 9.35], [2.2, 4.74, 9.27], [2.19, 2.39, 9.27], [4.72, 3.57, 10.05], [1.2, 3.57, 10.02], [0.26, 2.37, 10.77], [0.26, 4.76, 10.77], [2.46, 7.13, 10.77], [2.27, 3.57, 11.33], [4.46, 1.18, 11.45], [4.46, 5.95, 11.45], [6.92, 0.0, 12.11], [3.47, 7.13, 12.15], [2.47, 5.94, 12.83], [2.47, 1.19, 12.83], [4.78, 3.57, 12.83], [4.47, 7.13, 13.51], [6.78, 4.75, 13.52], [6.78, 2.38, 13.52], [2.31, 3.57, 14.2], [5.78, 3.57, 14.2], [4.78, 2.38, 14.89], [4.78, 4.75, 14.89], [0.16, 7.13, 14.89], [6.78, 3.57, 15.57], [2.16, 1.19, 15.57], [2.16, 5.94, 15.57], [4.63, 7.13, 16.26], [1.16, 7.13, 16.26], [0.16, 5.94, 16.95], [0.16, 1.19, 16.95], [2.47, 3.57, 16.95], [2.16, 7.13, 17.63], [4.47, 4.75, 17.63], [4.47, 2.38, 17.63], [6.94, 3.57, 18.32], [3.47, 3.57, 18.32], [2.47, 2.38, 19.0], [2.47, 4.75, 19.0], [4.78, 7.13, 19.01], [4.47, 3.57, 19.69], [6.78, 1.19, 19.69], [6.78, 5.94, 19.69], [2.32, 7.13, 20.36], [5.79, 0.01, 20.37], [4.81, 5.96, 21.1], [4.78, 1.19, 21.05], [0.05, 3.47, 21.21], [6.81, 0.03, 21.74], [2.05, 4.7, 21.67], [2.07, 2.32, 21.88], [4.54, 3.56, 22.48], [1.12, 3.58, 22.52], [0.14, 2.45, 23.36], [0.11, 4.79, 23.17], [2.69, 6.96, 23.11], [2.16, 3.71, 23.81], [4.68, 1.06, 23.75], [4.61, 5.83, 24.07], [0.18, 0.02, 24.42], [3.61, 7.11, 24.53], [2.54, 6.11, 25.34], [2.65, 1.31, 24.98], [4.56, 0.18, 25.93], [2.94, 1.68, 43.18], [6.41, 3.26, 43.18], [0.62, 1.18, 43.79], [4.09, 3.77, 43.79], [3.28, 4.88, 41.69], [6.74, 0.06, 41.69], [0.69, 4.81, 41.61], [4.16, 0.14, 41.6], [3.26, 1.3, 39.52], [6.73, 3.64, 39.53], [0.7, 1.26, 39.59], [4.17, 3.68, 39.59], [3.29, 4.85, 37.52], [6.76, 0.09, 37.52], [0.73, 4.85, 37.52], [4.2, 0.1, 37.52], [3.29, 1.29, 35.46], [6.76, 3.66, 35.46], [0.73, 1.28, 35.46], [4.2, 3.66, 35.46], [3.29, 4.85, 33.41], [6.76, 0.09, 33.41], [0.73, 4.85, 33.41], [4.2, 0.1, 33.41], [3.28, 1.31, 31.36], [6.73, 3.63, 31.39], [0.72, 1.28, 31.38], [4.18, 3.69, 31.31], [3.34, 4.84, 29.13], [6.72, 0.02, 29.35], [0.76, 4.82, 29.35], [4.17, 0.11, 29.32], [3.18, 1.56, 27.45], [6.47, 3.3, 27.78], [0.7, 1.19, 27.34], [4.21, 3.78, 27.04]], "relaxed_positions_A": [[4.62, 7.13, 6.61], [6.69, 1.18, 7.27], [6.7, 5.97, 7.27], [2.18, 0.0, 8.09], [5.69, 0.0, 7.91], [4.69, 5.93, 8.64], [4.68, 1.2, 8.63], [0.15, 3.57, 8.74], [6.65, 0.01, 9.35], [2.2, 4.74, 9.27], [2.19, 2.39, 9.27], [4.72, 3.57, 10.05], [1.2, 3.57, 10.02], [0.26, 2.37, 10.77], [0.26, 4.76, 10.77], [2.46, 7.13, 10.77], [2.27, 3.57, 11.33], [4.46, 1.18, 11.45], [4.46, 5.95, 11.45], [6.92, 0.0, 12.11], [3.47, 7.13, 12.15], [2.47, 5.94, 12.83], [2.47, 1.19, 12.83], [4.78, 3.57, 12.83], [4.47, 7.13, 13.51], [6.78, 4.75, 13.52], [6.78, 2.38, 13.52], [2.31, 3.57, 14.2], [5.78, 3.57, 14.2], [4.78, 2.38, 14.89], [4.78, 4.75, 14.89], [0.16, 7.13, 14.89], [6.78, 3.57, 15.57], [2.16, 1.19, 15.57], [2.16, 5.94, 15.57], [4.63, 7.13, 16.26], [1.16, 7.13, 16.26], [0.16, 5.94, 16.95], [0.16, 1.19, 16.95], [2.47, 3.57, 16.95], [2.16, 7.13, 17.63], [4.47, 4.75, 17.63], [4.47, 2.38, 17.63], [6.94, 3.57, 18.32], [3.47, 3.57, 18.32], [2.47, 2.38, 19.0], [2.47, 4.75, 19.0], [4.78, 7.13, 19.01], [4.47, 3.57, 19.69], [6.78, 1.19, 19.69], [6.78, 5.94, 19.69], [2.32, 7.13, 20.37], [5.78, 0.01, 20.37], [4.8, 5.95, 21.08], [4.78, 1.2, 21.04], [0.05, 3.5, 21.17], [6.8, 0.02, 21.74], [2.05, 4.73, 21.66], [2.07, 2.34, 21.81], [4.55, 3.56, 22.47], [1.12, 3.58, 22.49], [0.14, 2.43, 23.29], [0.11, 4.78, 23.17], [2.67, 7.0, 23.07], [2.17, 3.68, 23.77], [4.67, 1.09, 23.72], [4.6, 5.85, 23.99], [0.16, 0.02, 24.43], [3.6, 7.13, 24.5], [2.53, 6.1, 25.26], [2.65, 1.3, 24.97], [4.56, 0.16, 25.89], [2.95, 1.67, 43.2], [6.42, 3.25, 43.2], [0.64, 1.17, 43.8], [4.11, 3.76, 43.8], [3.29, 4.88, 41.71], [6.76, 0.05, 41.71], [0.71, 4.8, 41.63], [4.17, 0.13, 41.62], [3.28, 1.3, 39.54], [6.75, 3.63, 39.54], [0.72, 1.25, 39.61], [4.19, 3.67, 39.61], [3.3, 4.84, 37.53], [6.77, 0.08, 37.53], [0.75, 4.84, 37.53], [4.22, 0.09, 37.53], [3.3, 1.28, 35.48], [6.77, 3.65, 35.48], [0.75, 1.27, 35.48], [4.22, 3.65, 35.48], [3.3, 4.84, 33.42], [6.77, 0.08, 33.42], [0.75, 4.84, 33.42], [4.22, 0.09, 33.42], [3.29, 1.29, 31.39], [6.74, 3.63, 31.41], [0.73, 1.27, 31.38], [4.19, 3.68, 31.32], [3.33, 4.84, 29.17], [6.72, 0.02, 29.37], [0.76, 4.81, 29.35], [4.17, 0.11, 29.32], [3.17, 1.55, 27.47], [6.46, 3.29, 27.8], [0.69, 1.19, 27.33], [4.19, 3.77, 27.06]], "largest_force_eV_per_A": 0.044}, "run_times": ["structure search with the learned potential PET-MAD and D3 (108 atoms): 363 s on 16 vCPUs (AMD EPYC).", "r²SCAN+rVV10 potentials and edges of a bulk crystal in our DFT code, 2 runs (4 to 8 atoms): 5 to 7 s each on 16 vCPUs (Intel Xeon).", "HSE06 band edges of a bulk crystal in our DFT code, 2 runs (4 to 8 atoms): 8 to 23 s each on 16 vCPUs (AMD EPYC, Intel Xeon).", "r²SCAN+rVV10 relaxation of a slab in our DFT code, 3 runs (36 to 108 atoms): 22 to 374 s each on 16 vCPUs (Intel Xeon).", "r²SCAN+rVV10 single point of a slab in our DFT code, 3 runs (36 to 108 atoms): 66 to 279 s each on 16 vCPUs (Intel Xeon)."]}